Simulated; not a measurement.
{"formula": "Fr2CoCrS4", "space_group": "Fddd", "property": "relaxed structure and formation energy", "method": {"name": "r²SCAN+rVV10", "program": "dft", "known_error": "On compounds with a large volume per atom in our tests, it missed measured formation enthalpies by 0.06 eV per atom and volumes by 1.7% on average."}, "notes": ["DFT took every step of the relaxation. No distortion of lower symmetry was looked for, except any that an order of spins or orbitals brings, so the crystal may be unstable against one.", "The values with spin–orbit coupling rest on a further run, with no atom moved and the spins started along c. All the others leave it out.", "The hull is built from a list of measured and predicted phases of these elements, in the same method. Most of those were relaxed by a learned potential and then loosely by DFT, which in a few left the potential's cell as it was.", "Our list of phases has no other structure of this formula, so none was compared.", "Nearly all the compounds of Fr from which the hull is built are copies of like elements' compounds, so a missing competing phase is likelier than usual.", "Francium has no stable isotope, so this crystal is radioactive.", "r²SCAN's large moments can open a gap in a chalcogenide or pnictide of Fe, Co or Ni that is really a metal, as FeSe is, though a real gap may also be over twice as wide.", "r²SCAN+rVV10 can choose the wrong magnetic order, or give one to a crystal that really has none."], "caution": "Some of these results are doubtful; see the notes after them.", "structure": {"origin_choice": 2, "cell": {"a": 5.412, "b": 14.057, "c": 24.832}, "sites": [["Fr", "16g", 0.125, 0.125, 0.4483], ["Co", "8a", 0.125, 0.125, 0.125], ["Cr", "8b", 0.125, 0.125, 0.625], ["S", "32h", 0.1173, 0.289, 0.9253]], "relaxed_in": "r²SCAN+rVV10", "before_relaxation": {"source": "a guess, made by putting other elements into another crystal's structure, with its cell estimated from like compounds, by learned potentials and a fit to DFT's volumes", "space_group": "Fddd", "origin_choice": 2, "cell": {"a": 5.595, "b": 14.119, "c": 25.049}, "sites": [["Fr", "16g", 0.125, 0.125, 0.4499], ["Co", "8a", 0.125, 0.125, 0.125], ["Cr", "8b", 0.125, 0.125, 0.625], ["S", "32h", 0.1194, 0.2866, 0.9236]]}}, "values": {"formation_energy_eV_per_atom": -1.031, "energy_above_hull_meV_per_atom": 0, "band_gap_eV": 0.1, "gap_is_direct": false, "least_direct_gap_eV": 0.28, "density_g_per_cm3": 4.82, "volume_Å3_per_atom": 29.52, "magnetic_order": "ferrimagnetic", "kind_of_order_is_decided_in_this_method": false, "net_moment_μB_per_formula_unit": 1.0, "formation_energy_with_spin_orbit_eV_per_atom": -1.033, "band_gap_with_spin_orbit_eV": 0.1, "dimensions_of_bonding": 3, "is_polar": false, "nearest_neighbours_Å": {"Cr–S": 2.18, "Co–S": 2.23, "Fr–S": 3.57}, "neighbours": {"Fr": "8 S at 3.57 to 3.84 Å", "Co": "4 S at 2.23 Å and 2 Cr at 2.71 Å [CoS₄ tetrahedron, angles 103 to 114°]", "Cr": "4 S at 2.18 Å and 2 Co at 2.71 Å [CrS₄ tetrahedron, angles 106 to 113°]", "S": "1 Cr at 2.18 Å, 1 Co at 2.23 Å (Cr–S–Co 76°) and 4 Fr at 3.57 to 3.84 Å"}, "lowest_mixture_of_other_formulas": [{"formula": "Fr3CrS4", "space_group": "Pnma", "share_of_atoms": 0.333, "formation_energy_eV_per_atom": -1.161, "structure_is_by_analogy": true}, {"formula": "Fr2Co3S4", "space_group": "Ibam", "share_of_atoms": 0.25, "formation_energy_eV_per_atom": -0.824, "structure_is_by_analogy": true}, {"formula": "FrCr3S5", "space_group": "C2/m", "share_of_atoms": 0.25, "formation_energy_eV_per_atom": -1.174, "structure_is_by_analogy": true}, {"formula": "FrCoS2", "space_group": "Immm", "share_of_atoms": 0.167, "formation_energy_eV_per_atom": -0.837, "structure_is_by_analogy": true}], "energy_above_that_mixture_meV_per_atom": -5}, "notes_on_the_results": {"notes": ["Through its 4 S, Co shares edges with 2 Cr. Through its 4 S, Cr shares edges with 2 Co. That count leaves out Fr.", "The formation energy is relative to bcc Fr (a calculated form, as the solid has never been made), ferromagnetic fcc Co (lower in r²SCAN+rVV10 than its usual form), antiferromagnetic bcc Cr and orthorhombic S₈.", "The relaxed crystal is itself among the listed phases, one built by analogy with a form of Cs₂CoCrS₄.", "The magnetic order is undecided, since the lowest states are too close to rank with confidence.", "The band gap is indirect, from a point near k = (0.51, 0.13, 0.05) to Γ. Both edges of the gap belong to the minority spin. The least direct gap within one spin lies at a point near k = (0.49, 0.04, 0.08). Here k is in the reciprocal axes of the conventional cell.", "Spin–orbit coupling changes the gap by at most a third, and on average narrows the direct gaps by under a third of the least one, so the bands are taken not to be inverted by it."]}, "run_times": {"relaxation_and_ground_state": ["r²SCAN+rVV10 single point, 8 runs (16 atoms): from 48 s (30 k-points, light settings) to 11 min (30 k-points, spin-polarised, light settings) on 4 vCPUs (Intel Xeon), summing to 30 min.", "r²SCAN+rVV10 single point, 28 runs (spin-polarised): from 31 s (16 atoms, 81 k-points, light settings) to 4.0 min (16 atoms, 120 k-points, light settings) on 16 vCPUs, summing to 41 min.", "r²SCAN+rVV10 single point (32 atoms, 120 k-points, spin-polarised): 36 min on 32 vCPUs (Intel Xeon).", "r²SCAN+rVV10 relaxation, 4 runs (16 atoms): from 49 s (80 k-points, 2 steps) to 17 min (80 k-points, spin-polarised, 16 steps) on 16 vCPUs (Intel Xeon), summing to 26 min.", "r²SCAN+rVV10 relaxation, 3 runs (32 atoms, spin-polarised): from 41 min (24 k-points, 12 steps) to 2.8 h (40 k-points, 17 steps) on 32 vCPUs (Intel Xeon), summing to 4.5 h.", "r²SCAN+rVV10 relaxation, with its SCF unconverged, 3 runs (32 atoms, spin-polarised): from 9.2 min (24 k-points) to 22 min (120 k-points) on 16 vCPUs (Intel Xeon), summing to 46 min.", "r²SCAN+rVV10 single point, with its SCF unconverged (32 atoms, 120 k-points, spin-polarised): 17 min on 16 vCPUs (AMD EPYC).", "r²SCAN+rVV10 single point with band energies, 4 runs (16 atoms, spin-polarised): from 46 s (30 k-points, bands at 16 k-points) to 2.6 min (240 k-points, bands at 75 k-points) on 16 vCPUs, summing to 6.6 min.", "r²SCAN+rVV10+SOC single point with band energies, 2 runs (16 atoms, 30 k-points): 7.0 min (bands at 16 k-points) and 20 min (with a search for the band edges over many further k-points) on 16 vCPUs (Intel Xeon).", "Together these used 209 vCPU-hours."]}}